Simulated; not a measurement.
{"material": "P4₂/nmc ZrO₂(001) on F-43m BeS(110)", "family": "junctions of semiconductors and insulators", "design": {"substrate": "BeS", "film": "ZrO2 P4_2/nmc", "fit": 1}, "method": "One abrupt interface between two stoichiometric slabs in vacuum, at 0 K, with the film strained to the substrate. Indices are on the axes of each space group's standard setting. Each crystal was relaxed beforehand in r²SCAN+rVV10 in VASP. The learned potential PET-MAD ranked its faces and endings, and with D3 chose the arrangement, and but for magnetic metals and some other magnets set the film's thinning and inner displacements and each slab's far face, which DFT holds as they are. r²SCAN+rVV10 in our DFT code (PAW, 480 eV, dipole correction) relaxed up to 6 Å on each side of the interface, and the same atoms of each slab alone, for up to three pairs of endings. The values are those of the pair with the highest work of separation less the cost of its two cuts, which is the potential's less what the bare slabs gain in DFT. Band edges are those of the unstrained bulk crystals in HSE06, plus any spin–orbit shift from r²SCAN in VASP, lined up by the atoms' potentials in each slab's middle, and followed to the interface along any field there.", "check_against_measurements": {"summary": "The valence offsets were compared with published measurements on 103 pairs, whatever face was measured, and the conduction offsets on 40, many of them derived from measured gaps. They were 0.91 and 0.93 eV off (root mean square). Half of the valence offsets were within 0.38 eV, but 19 missed by over 1 eV, and the worst by 3.9 eV. Sorted afterwards, those with a face that is said to be made neutral by a partly filled plane, or with a warning of a field, did no better than predicting no change, and those with a gap of over 6 eV were about 1.2 eV off. The work and the dipole are unchecked. About a fifth of the library was added after this comparison: most of its magnets, ordered alloys and semimetals, every crystal of over 24 atoms, and those with Pr, Nd or a noble gas.", "properties": {"valence offset": {"bar": "missed, with a mean error in a change of 0.92 eV, against a bar of 0.35 and 1.76 for predicting no change", "least_change_taken_as_resolved": "0.95 eV"}, "conduction offset": {"bar": "missed, with a mean error in a change of 0.70 eV, against a bar of 0.35 and 1.42 for predicting no change", "least_change_taken_as_resolved": "0.95 eV"}}}, "known_limit": "Our DFT code often warns that a k-mesh, which is shifted off Γ, lacks the crystal's symmetry. For 107 bulk crystals with that warning, the HSE06 gaps were within 0.1 eV of VASP's. Its effect on the slabs is untested.", "warnings": ["Nothing tests how far the two crystals would react in time, or whether this interface could be grown. Other faces, endings or oxygen contents can give very different values."], "substrate": {"formula": "BeS", "space_group": "F-43m", "lattice_lengths_A": [4.865, 4.865, 4.865], "face": "(110)", "cells_in_the_ending": 1, "outer_planes_before_relaxing": "BeS, BeS at 1.7 Å", "on_the_relaxed_bare_face": "each element's outermost atom lies at a depth of 0.0 Å for S and 0.5 Å for Be", "hse06_gap_eV": 4.08, "r2scan_rvv10_gap_without_spin_orbit_coupling_eV": 3.53, "spin_orbit_coupling_included": false, "bare_ionisation_energy_eV": 7.18, "bare_electron_affinity_eV": 3.1}, "film": {"formula": "ZrO2", "space_group": "P4_2/nmc", "lattice_lengths_A": [3.596, 3.596, 5.201], "face": "(001)", "cells_in_the_ending": 1, "outer_planes_before_relaxing": "O, Zr at 1.0 Å, O at 2.1 Å, O at 2.6 Å", "on_the_relaxed_bare_face": "each element's outermost atom lies at a depth of 0.0 Å for O and 1.0 Å for Zr", "note": "The lattice lengths are the unstrained crystal's, and the bare levels the strained film's.", "hse06_gap_eV": 5.69, "r2scan_rvv10_gap_without_spin_orbit_coupling_eV": 4.58, "spin_orbit_coupling_included": true, "bare_ionisation_energy_eV": 8.9, "bare_electron_affinity_eV": 3.21}, "fit": "4 cells of ZrO₂(001) on 3 of BeS(110), with [110] along [001], in 50.2 Å² and 150 atoms; the film is strained by +1.5% and −4.3% in the plane and +1.2% along its normal", "values": {"valence_offset_eV": -2.17, "conduction_offset_eV": -0.56, "work_of_separation_J_per_m2": 0.66, "shortest_distance_across_A": 1.6, "interface_dipole_eV": -0.45, "alignment": "staggered (type II), with the lower conduction edge in ZrO₂ and the higher valence edge in BeS"}, "standard_errors": {}, "definitions": {"valence_offset_eV": "The film's valence edge less the substrate's.", "conduction_offset_eV": "The film's conduction edge less the substrate's.", "work_of_separation_J_per_m2": "The energy to part the interface into two relaxed slabs, with the film still strained.", "shortest_distance_across_A": "The shortest distance between an atom of the substrate and one of the film.", "interface_dipole_eV": "How far joining raises the film's levels against the substrate's, from where a common vacuum level puts them."}, "search": ["the learned potential PET-MAD, with D3's dispersion, relaxed 32 placings, and has a work of separation of 0.71 J/m² for this one", "BeS ends, before relaxing and in one cell of its face, in BeS, BeS at 1.7 Å", "ZrO₂ ends, before relaxing and in one cell of its face, in O, Zr at 1.0 Å, O at 2.1 Å, O at 2.6 Å"], "other_endings": [], "bonding": "shortest distance across 1.60 Å (O–Be, the film's atom first); contacts within 1.17 times their covalent radii and 0.7 Å of both atoms' shortest: O–Be 4.0 per nm² at 1.60–1.61 Å, Zr–S 4.0 per nm² at 2.66–2.70 Å", "structure": {"cell_A": [[0.0, 4.865, 0.0], [-10.32, 0.0, 0.0], [0.0, 0.0, 50.4]], "symbols": "Be S Be S Be S Be S Be S Be S Be S Be S Be S Be S Be S Be S Be S Be S Be S Be S Be S Be S Be S Be S Be S Be S Be S Be S Be S Be S Be S Be S Be S Be S Be S Be S Be S O Zr O O Zr O O Zr O O Zr O O Zr O O Zr O O Zr O O Zr O O Zr O O Zr O O Zr O O Zr O O Zr O O Zr O O Zr O O Zr O O Zr O O Zr O O Zr O O Zr O O Zr O O Zr O O Zr O O Zr O O Zr O O Zr O O Zr O O Zr O", "substrate_atoms": 66, "positions_from_the_learned_potential_A": [[-6.88, 4.53, 7.21], [-5.16, 3.59, 6.72], [-5.16, 2.43, 8.47], [-6.88, 1.22, 8.53], [-6.88, 4.86, 10.26], [-5.16, 3.64, 10.23], [-5.16, 2.43, 11.95], [-6.88, 1.22, 11.95], [-6.88, 0.0, 13.67], [-5.16, 3.65, 13.67], [-5.16, 2.43, 15.39], [-6.88, 1.22, 15.39], [-6.88, 0.0, 17.11], [-5.16, 3.65, 17.11], [-5.16, 2.43, 18.83], [-6.88, 1.22, 18.83], [-6.86, 0.02, 20.58], [-5.16, 3.64, 20.58], [-5.17, 2.49, 22.39], [-6.89, 1.27, 22.29], [-7.07, 0.07, 24.04], [-5.22, 3.9, 23.97], [-3.44, 4.53, 7.21], [-1.72, 3.59, 6.72], [-1.72, 2.43, 8.47], [-3.44, 1.22, 8.53], [-3.44, 4.86, 10.26], [-1.72, 3.64, 10.23], [-1.72, 2.43, 11.95], [-3.44, 1.22, 11.95], [-3.44, 0.0, 13.67], [-1.72, 3.65, 13.67], [-1.72, 2.43, 15.39], [-3.44, 1.22, 15.39], [-3.44, 0.0, 17.11], [-1.72, 3.65, 17.11], [-1.72, 2.43, 18.83], [-3.44, 1.22, 18.83], [-3.47, 0.02, 20.6], [-1.74, 3.64, 20.52], [-1.72, 2.31, 22.15], [-3.45, 1.22, 22.36], [-3.27, 4.77, 24.15], [-1.65, 3.52, 23.79], [-0.0, 4.53, 7.21], [-8.6, 3.59, 6.72], [-8.6, 2.43, 8.47], [-10.32, 1.22, 8.53], [-10.32, 4.86, 10.26], [-8.6, 3.64, 10.23], [-8.6, 2.43, 11.95], [0.0, 1.22, 11.95], [-10.32, 0.0, 13.67], [-8.6, 3.65, 13.67], [-8.6, 2.43, 15.39], [-10.32, 1.22, 15.39], [-10.32, 0.0, 17.11], [-8.6, 3.65, 17.11], [-8.6, 2.43, 18.83], [-10.32, 1.22, 18.83], [-10.32, 4.82, 20.47], [-8.59, 3.66, 20.51], [-8.58, 2.42, 22.2], [-10.29, 1.18, 22.15], [-10.25, 4.48, 23.39], [-8.62, 3.51, 23.93], [-7.39, 2.28, 43.68], [-6.1, 3.5, 42.71], [-4.81, 2.28, 41.75], [-7.39, 2.28, 41.03], [-6.12, 1.05, 40.04], [-4.82, 2.26, 39.03], [-7.4, 2.26, 38.42], [-6.12, 3.48, 37.4], [-4.83, 2.26, 36.35], [-7.4, 2.26, 35.81], [-6.12, 1.04, 34.77], [-4.82, 2.26, 33.72], [-7.4, 2.26, 33.18], [-6.12, 3.48, 32.13], [-5.05, 2.03, 31.25], [-7.48, 2.31, 30.37], [-6.07, 1.0, 29.6], [-4.65, 2.13, 28.76], [-7.58, 2.7, 27.45], [-6.19, 3.78, 26.52], [-5.13, 2.13, 26.12], [-2.23, 2.28, 43.68], [-0.94, 3.5, 42.71], [-9.97, 2.28, 41.75], [-2.23, 2.28, 41.03], [-0.96, 1.05, 40.04], [-9.98, 2.26, 39.03], [-2.24, 2.26, 38.42], [-0.96, 3.48, 37.4], [-9.99, 2.26, 36.35], [-2.24, 2.26, 35.81], [-0.96, 1.04, 34.77], [-9.98, 2.26, 33.72], [-2.24, 2.26, 33.18], [-0.96, 3.48, 32.13], [-10.16, 2.07, 31.2], [-2.32, 2.29, 30.47], [-0.9, 1.08, 29.58], [-9.79, 2.04, 28.58], [-2.33, 2.64, 27.63], [-1.15, 3.68, 26.42], [-0.14, 2.01, 25.94], [-9.97, 4.71, 43.68], [-8.68, 1.06, 42.71], [-7.39, 4.71, 41.75], [-9.97, 4.71, 41.03], [-8.7, 3.48, 40.04], [-7.4, 4.69, 39.03], [-9.98, 4.69, 38.42], [-8.7, 1.04, 37.4], [-7.41, 4.69, 36.35], [-9.98, 4.69, 35.81], [-8.7, 3.47, 34.77], [-7.4, 4.69, 33.72], [-9.98, 4.69, 33.18], [-8.7, 1.04, 32.13], [-7.41, 4.72, 31.03], [-10.03, 4.5, 30.39], [-8.59, 3.58, 29.24], [-7.46, 0.17, 28.31], [-9.93, 4.47, 27.44], [-8.84, 1.24, 26.78], [-7.34, 0.43, 25.56], [-4.81, 4.71, 43.68], [-3.52, 1.06, 42.71], [-2.23, 4.71, 41.75], [-4.81, 4.71, 41.03], [-3.54, 3.48, 40.04], [-2.24, 4.69, 39.03], [-4.82, 4.69, 38.42], [-3.54, 1.04, 37.4], [-2.25, 4.69, 36.35], [-4.82, 4.69, 35.81], [-3.54, 3.47, 34.77], [-2.24, 4.69, 33.72], [-4.82, 4.69, 33.18], [-3.54, 1.04, 32.13], [-2.23, 4.72, 31.05], [-4.83, 4.52, 30.54], [-3.4, 3.63, 29.38], [-2.23, 0.13, 28.36], [-4.86, 4.57, 27.83], [-3.7, 1.24, 27.05], [-2.76, 0.16, 25.63]], "relaxed_positions_A": [[-6.88, 4.53, 7.21], [-5.16, 3.59, 6.72], [-5.16, 2.43, 8.47], [-6.88, 1.22, 8.53], [-6.88, 4.86, 10.26], [-5.16, 3.64, 10.23], [-5.16, 2.43, 11.95], [-6.88, 1.22, 11.95], [-6.88, 0.0, 13.67], [-5.16, 3.65, 13.67], [-5.16, 2.43, 15.39], [-6.88, 1.22, 15.39], [-6.88, 0.0, 17.11], [-5.16, 3.65, 17.11], [-5.16, 2.43, 18.83], [-6.88, 1.22, 18.83], [-6.86, 0.02, 20.58], [-5.16, 3.64, 20.59], [-5.17, 2.49, 22.39], [-6.89, 1.27, 22.31], [-7.07, 0.07, 24.05], [-5.21, 3.9, 24.01], [-3.44, 4.53, 7.21], [-1.72, 3.59, 6.72], [-1.72, 2.43, 8.47], [-3.44, 1.22, 8.53], [-3.44, 4.86, 10.26], [-1.72, 3.64, 10.23], [-1.72, 2.43, 11.95], [-3.44, 1.22, 11.95], [-3.44, 0.0, 13.67], [-1.72, 3.65, 13.67], [-1.72, 2.43, 15.39], [-3.44, 1.22, 15.39], [-3.44, 0.0, 17.11], [-1.72, 3.65, 17.11], [-1.72, 2.43, 18.83], [-3.44, 1.22, 18.83], [-3.46, 0.02, 20.6], [-1.73, 3.64, 20.53], [-1.72, 2.31, 22.16], [-3.45, 1.22, 22.38], [-3.26, 4.78, 24.16], [-1.64, 3.52, 23.83], [-0.0, 4.53, 7.21], [-8.6, 3.59, 6.72], [-8.6, 2.43, 8.47], [-10.32, 1.22, 8.53], [-10.32, 4.86, 10.26], [-8.6, 3.64, 10.23], [-8.6, 2.43, 11.95], [0.0, 1.22, 11.95], [-10.32, 0.0, 13.67], [-8.6, 3.65, 13.67], [-8.6, 2.43, 15.39], [-10.32, 1.22, 15.39], [-10.32, 0.0, 17.11], [-8.6, 3.65, 17.11], [-8.6, 2.43, 18.83], [-10.32, 1.22, 18.83], [-10.31, 4.82, 20.47], [-8.58, 3.66, 20.51], [-8.58, 2.42, 22.2], [-10.29, 1.18, 22.16], [-10.25, 4.49, 23.41], [-8.62, 3.51, 23.95], [-7.43, 2.28, 43.7], [-6.13, 3.5, 42.73], [-4.84, 2.28, 41.78], [-7.43, 2.28, 41.05], [-6.15, 1.05, 40.07], [-4.86, 2.26, 39.05], [-7.44, 2.26, 38.44], [-6.15, 3.48, 37.42], [-4.86, 2.26, 36.38], [-7.44, 2.26, 35.83], [-6.15, 1.04, 34.79], [-4.86, 2.26, 33.75], [-7.44, 2.26, 33.2], [-6.15, 3.48, 32.16], [-5.04, 2.07, 31.27], [-7.46, 2.36, 30.4], [-6.08, 1.02, 29.63], [-4.64, 2.13, 28.79], [-7.57, 2.7, 27.48], [-6.19, 3.77, 26.53], [-5.15, 2.1, 26.15], [-2.27, 2.28, 43.7], [-0.97, 3.5, 42.73], [-10.0, 2.28, 41.78], [-2.27, 2.28, 41.05], [-0.99, 1.05, 40.07], [-10.02, 2.26, 39.05], [-2.28, 2.26, 38.44], [-0.99, 3.48, 37.42], [-10.02, 2.26, 36.38], [-2.28, 2.26, 35.83], [-0.99, 1.04, 34.79], [-10.02, 2.26, 33.75], [-2.28, 2.26, 33.2], [-0.99, 3.48, 32.16], [-10.16, 2.1, 31.22], [-2.31, 2.32, 30.51], [-0.91, 1.1, 29.61], [-9.79, 2.04, 28.62], [-2.33, 2.65, 27.66], [-1.15, 3.68, 26.44], [-0.14, 2.0, 25.99], [-10.01, 4.72, 43.7], [-8.71, 1.06, 42.73], [-7.42, 4.71, 41.78], [-10.01, 4.71, 41.05], [-8.73, 3.48, 40.07], [-7.44, 4.69, 39.05], [-10.02, 4.69, 38.44], [-8.73, 1.04, 37.42], [-7.44, 4.69, 36.38], [-10.02, 4.69, 35.83], [-8.73, 3.47, 34.79], [-7.44, 4.69, 33.75], [-10.02, 4.69, 33.2], [-8.73, 1.04, 32.16], [-7.4, 4.76, 31.08], [-10.02, 4.54, 30.43], [-8.61, 3.6, 29.26], [-7.47, 0.19, 28.36], [-9.93, 4.47, 27.47], [-8.83, 1.24, 26.8], [-7.34, 0.42, 25.6], [-4.85, 4.72, 43.7], [-3.55, 1.06, 42.73], [-2.26, 4.71, 41.78], [-4.85, 4.71, 41.05], [-3.57, 3.48, 40.07], [-2.28, 4.69, 39.05], [-4.86, 4.69, 38.44], [-3.57, 1.04, 37.42], [-2.28, 4.69, 36.38], [-4.86, 4.69, 35.83], [-3.57, 3.47, 34.79], [-2.28, 4.69, 33.75], [-4.86, 4.69, 33.2], [-3.57, 1.04, 32.16], [-2.24, 4.75, 31.08], [-4.83, 4.54, 30.57], [-3.42, 3.64, 29.4], [-2.24, 0.14, 28.4], [-4.86, 4.56, 27.85], [-3.7, 1.25, 27.06], [-2.75, 0.17, 25.66]], "largest_force_eV_per_A": 0.05}, "run_times": ["structure search with the learned potential PET-MAD and D3 (150 atoms): 350 s on 16 vCPUs (AMD EPYC).", "r²SCAN+rVV10 potentials and edges of a bulk crystal in our DFT code, 2 runs (2 to 6 atoms): 4 s each on 16 vCPUs (AMD EPYC).", "HSE06 band edges of a bulk crystal in our DFT code, 2 runs (2 to 6 atoms): 6 s each on 16 vCPUs (AMD EPYC).", "r²SCAN+rVV10 relaxation of a slab in our DFT code, 3 runs (66 to 150 atoms): 29 to 336 s each on 16 vCPUs (AMD EPYC).", "r²SCAN+rVV10 single point of a slab in our DFT code, 3 runs (66 to 150 atoms): 35 to 157 s each on 16 vCPUs (AMD EPYC, Intel Xeon)."]}